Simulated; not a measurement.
{"material": "P6/mmm YbSi₂(11-20) on R-3m RbLuSe₂(0001)", "family": "metals on semiconductors and insulators", "design": {"substrate": "RbLuSe2", "film": "YbSi2", "fit": 1}, "method": "One abrupt interface between two stoichiometric slabs in vacuum, at 0 K, with the film strained to the substrate. Indices are on the axes of each space group's standard setting. Each crystal was relaxed beforehand in r²SCAN+rVV10 in VASP. The learned potential PET-MAD ranked its faces and endings, and with D3 chose the arrangement, and but for magnetic metals and some other magnets set the film's thinning and inner displacements and each slab's far face, which DFT holds as they are. r²SCAN+rVV10 in our DFT code (PAW, 480 eV, dipole correction) relaxed up to 6 Å on each side of the interface, and the same atoms of each slab alone, for up to three pairs of endings. The values are those of the pair with the highest work of separation less the cost of its two cuts, which is the potential's less what the bare slabs gain in DFT. Band edges are those of the unstrained bulk crystals in HSE06, plus any spin–orbit shift from r²SCAN in VASP, lined up by the atoms' potentials in each slab's middle, and followed to the interface along any field there.", "check_against_measurements": {"summary": "The barriers were compared with published measurements on 249 pairs, whatever face was measured and with a pair's two barriers related by its measured gap, and were 0.45 eV off for electrons and 0.53 for holes (root mean square), with the largest misses on wide gaps. Their differences between two substrates under one metal beat predicting none, though for electrons only narrowly without the gaps of over 5 eV, but those between two metals on one substrate didn't: they were 0.44 eV off against 0.38, though 70% of those measured at 0.2 eV or more had the right sign. The works were compared with those of 62 pairs, mostly from liquid drops on ceramics or glass and then raised by 28% (the median by which the solid metals' calculated surface energies exceed their liquids' measured surface tensions), and were 0.76 J/m² too high on average, most of all on nitrides, SiC and diamond, and their differences were worse than predicting none (1.04 against 0.54 J/m²). The dipole is unchecked. Where two metals' barriers were calculated to differ by 0.65 eV or more, the measured difference was typically a third of that, so a ranking of metals is the calculation's, and may not hold in real contacts. The 25 electron barriers that were calculated at 0.6 eV or less, with 1.5 eV or more for holes, were 0.5 eV too low on average. About a fifth of the library was added after this comparison: most of its magnets, ordered alloys and semimetals, every crystal of over 24 atoms, and those with Pr, Nd or a noble gas. Eleven electron barriers with those metals, seven of them Cr's, were then 0.77 eV off, or 0.43 without Cr on BN, which was 2.2 eV too low. Three more were stopped unfinished.", "properties": {"electron barrier": {"bar": "missed, with an error in a change of substrate of 0.63 eV, against a bar of 0.40 and 1.31 for predicting no change", "least_change_taken_as_resolved": "0.65 eV"}, "hole barrier": {"bar": "missed, with an error in a change of substrate of 0.80 eV, against a bar of 0.40 and 1.71 for predicting no change", "least_change_taken_as_resolved": "0.8 eV"}}, "failed": {"a barrier's change between two metals on one substrate": "an error of 0.44 eV, against a bar of 0.40 and 0.38 for predicting no change", "work of separation": "an error in a change of 1.04 J/m², against a bar of 0.45 and 0.54 for predicting no change"}}, "warnings": ["The 4f electrons of Lu are held in the core, as for a trivalent atom, by pslibrary's PAW files with an added f projector that was set by agreement with VASP.", "Nothing tests how far the two crystals would react in time, or whether this interface could be grown. Other faces, endings or oxygen contents can give very different values."], "caution": "Some of these results are doubtful; see the notes after them.", "substrate": {"formula": "RbLuSe2", "space_group": "R-3m", "lattice_lengths_A": [4.111, 4.111, 23.668], "face": "(0001)", "cells_in_the_ending": 2, "outer_planes_before_relaxing": "Rb, Se₂ at 2.4 Å", "on_the_relaxed_bare_face": "each element's outermost atom lies at a depth of 0.0 Å for Rb, 2.1 Å for Se and 3.6 Å for Lu", "hse06_gap_eV": 2.65, "r2scan_rvv10_gap_without_spin_orbit_coupling_eV": 2.34, "spin_orbit_coupling_included": true, "bare_ionisation_energy_eV": 1.61, "bare_electron_affinity_eV": -1.04}, "film": {"formula": "YbSi2", "space_group": "P6/mmm", "lattice_lengths_A": [3.996, 3.996, 4.191], "face": "(11-20)", "cells_in_the_ending": 1, "outer_planes_before_relaxing": "YbSi₂, YbSi₂ at 2.0 Å", "on_the_relaxed_bare_face": "each element's outermost atom lies at a depth of 0.0 Å for Si and 0.1 Å for Yb", "note": "The lattice lengths are the unstrained crystal's, and the bare levels the strained film's.", "bare_work_function_eV": 3.98}, "fit": "1 cell of YbSi₂(11-20) on 2 of RbLuSe₂(0001), with [0001] along [11-20], in 29.3 Å² and 42 atoms; the film is strained by +2.9% and −1.9% in the plane and −1.5% along its normal", "values": {"electron_barrier_eV": 2.64, "hole_barrier_eV": 0.02, "work_of_separation_J_per_m2": 0.45, "shortest_distance_across_A": 3.58, "interface_dipole_eV": 2.38}, "standard_errors": {"electron_barrier_eV": 0.2, "hole_barrier_eV": 0.2, "interface_dipole_eV": 0.2}, "definitions": {"electron_barrier_eV": "The substrate's conduction edge less the Fermi level.", "hole_barrier_eV": "The Fermi level less the substrate's valence edge.", "work_of_separation_J_per_m2": "The energy to part the interface into two relaxed slabs, with the film still strained.", "shortest_distance_across_A": "The shortest distance between an atom of the substrate and one of the film.", "interface_dipole_eV": "How far joining raises the film's levels against the substrate's, from where a common vacuum level puts them.", "standard_errors": "Rough allowances for tied endings, a field in a slab, charge in r²SCAN's bands or a semimetal's gap on the k-mesh. They aren't statistical, and leave out the method's own error."}, "search": ["the learned potential PET-MAD, with D3's dispersion, relaxed 32 placings, and has a work of separation of 0.56 J/m² for this one", "RbLuSe₂(0001) is made neutral by a partly filled outer plane, and ends, before relaxing and in 2 cells of its face, in Rb, Se₂ at 2.4 Å", "YbSi₂ ends, before relaxing and in one cell of its face, in YbSi₂, YbSi₂ at 2.0 Å", "the potential has no spin, and was given Ca in place of Yb"], "other_endings": [], "bonding": "shortest distance across 3.58 Å (Si–Rb, the film's atom first); contacts within 1.17 times their covalent radii and 0.7 Å of both atoms' shortest: Si–Rb 13.7 per nm² at 3.58–3.63 Å", "structure": {"cell_A": [[-2.055, 3.56, 0.0], [-6.166, -3.56, 0.0], [0.0, 0.0, 50.4]], "symbols": "Rb Se Se Lu Lu Se Se Rb Rb Se Se Lu Lu Se Se Rb Rb Se Se Lu Lu Se Se Rb Yb Si Si Yb Si Si Yb Si Si Yb Si Si Yb Si Si Yb Si Si", "substrate_atoms": 24, "positions_from_the_learned_potential_A": [[-4.14, -0.01, 7.31], [-6.19, -1.19, 9.44], [-2.04, -1.18, 9.44], [-2.04, 1.2, 10.97], [-4.13, -2.38, 10.98], [-4.11, 0.0, 12.52], [-0.01, -0.0, 12.52], [-4.11, 2.37, 14.88], [-6.17, -1.19, 14.88], [-6.17, 1.19, 17.3], [-2.06, 1.19, 17.3], [-8.22, -0.0, 18.82], [-4.11, -0.0, 18.82], [-4.11, 2.37, 20.35], [-6.17, -1.19, 20.35], [-2.06, 1.19, 22.77], [-6.17, 1.19, 22.77], [-4.1, 0.01, 25.11], [-0.01, -0.0, 25.09], [-6.19, -1.19, 26.66], [-2.04, -1.17, 26.7], [-2.03, 1.21, 28.22], [-4.14, -2.38, 28.12], [-4.2, -0.04, 30.35], [-4.28, -0.08, 43.09], [-5.31, -3.04, 43.09], [-1.21, -0.68, 43.09], [-1.2, 1.7, 41.05], [-2.22, -1.26, 41.05], [-4.3, -2.45, 41.06], [-4.28, -0.08, 39.02], [-5.3, -3.05, 39.03], [-1.2, -0.68, 39.02], [-1.2, 1.7, 37.06], [-2.23, -1.27, 37.03], [-4.28, -2.45, 37.03], [-4.28, -0.08, 35.01], [-5.31, -3.05, 35.02], [-1.2, -0.66, 35.02], [-1.2, 1.69, 32.93], [-2.22, -1.27, 33.02], [-4.29, -2.46, 33.01]], "relaxed_positions_A": [[-4.14, -0.01, 7.31], [-6.19, -1.19, 9.44], [-2.04, -1.18, 9.44], [-2.04, 1.2, 10.97], [-4.13, -2.38, 10.98], [-4.11, 0.0, 12.52], [-0.01, -0.0, 12.52], [-4.11, 2.37, 14.88], [-6.17, -1.19, 14.88], [-6.17, 1.19, 17.3], [-2.06, 1.19, 17.3], [-8.22, 0.0, 18.82], [-4.11, 0.0, 18.82], [-4.11, 2.37, 20.35], [-6.17, -1.19, 20.35], [-2.06, 1.19, 22.77], [-6.17, 1.19, 22.77], [-4.1, 0.01, 25.18], [-0.02, -0.01, 25.15], [-6.19, -1.2, 26.68], [-2.04, -1.18, 26.72], [-2.03, 1.2, 28.24], [-4.15, -2.39, 28.15], [-4.2, -0.04, 30.33], [-4.28, -0.08, 43.06], [-5.3, -3.04, 43.06], [-1.21, -0.68, 43.05], [-1.2, 1.7, 41.02], [-2.22, -1.26, 41.02], [-4.29, -2.46, 41.02], [-4.28, -0.08, 38.99], [-5.3, -3.05, 38.99], [-1.2, -0.68, 38.99], [-1.2, 1.7, 37.06], [-2.24, -1.28, 37.03], [-4.27, -2.44, 37.03], [-4.28, -0.08, 35.02], [-5.3, -3.05, 35.03], [-1.2, -0.68, 35.04], [-1.2, 1.7, 33.07], [-2.2, -1.25, 33.04], [-4.31, -2.47, 33.02]], "largest_force_eV_per_A": 0.019}, "notes_on_the_results": {"known_limit": "Against measurements of liquid metals on crystals with a gap, this method's works of separation did worse than predicting no change. They are those of ideal, clean faces, and can be many times the measured ones, above all on diamond, SiC and nitrides. Where our DFT code holds a lanthanide's 4f shell in the core, it uses pslibrary's PAW files with an added f projector. That projector was set by agreement with VASP, so a repeat in VASP isn't wholly independent. ", "warnings": ["Alone, the slab of RbLuSe₂ has states deep in its gap, as a face that isn't fully reconstructed does. Its bare levels, the dipole and the work may therefore be far from a real surface's, and so may the line-up where the crystals hardly bond.", "The Fermi level has reached r²SCAN's own valence band, whose carriers hold it back, so the barriers are less sure. The edges are read just behind the relaxed atoms."]}, "run_times": ["structure search with the learned potential PET-MAD and D3 (42 atoms): 73 s on 16 vCPUs (Intel Xeon).", "r²SCAN+rVV10 potentials and edges of a bulk crystal in our DFT code (4 atoms): 6 s on 16 vCPUs (AMD EPYC).", "HSE06 band edges of a bulk crystal in our DFT code (4 atoms): 39 s on 16 vCPUs (AMD EPYC).", "r²SCAN+rVV10 relaxation of a slab in our DFT code, 3 runs (18 to 42 atoms): 40 to 234 s each on 16 vCPUs (AMD EPYC, Intel Xeon).", "r²SCAN+rVV10 single point of a slab in our DFT code, 3 runs (18 to 42 atoms): 70 to 330 s each on 16 vCPUs (AMD EPYC, Intel Xeon)."]}